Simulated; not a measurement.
{"series": "Adsorption of CF4 on rutile SnO₂(110)", "what_changes": "how the surface is ended", "about": "These values are gathered from the members' own records, and the series may have further members that aren't given here. A pair of members is compared in the methods that have both. The methods disagree on it if two put it in opposite orders, each by more than any stated margin, and it's otherwise too close to tell if one is within that margin. Signs are counted likewise. A percentage is null where the mean size is within the margin. Agreement between methods doesn't show that they're right.", "quantities": [{"quantity": "adsorption energy, in eV", "methods_and_checks": ["Plane-wave PAW DFT, with one adsorbate in a periodic slab's cell. A learned potential proposed the poses, r²SCAN+rVV10 relaxed the best, and the other functionals took its lowest structure, which they relaxed again on metals and left as it was elsewhere, so another form may be lower in them. Each value is for the lowest structure found in which the adsorbate stays whole, counted from the clean slab and the free adsorbate, and is negative for binding. A member that reacted in every start, or in effect in its lowest structure, is missing. Reactions weren't searched for and no barrier was calculated, so a member with no remark on a lower product may be only metastable too. Members can also differ in their cell, as each one's coverage shows, and unlike surfaces in their slab's thickness and in how fully they're ended."], "members": [{"member": "bare rutile SnO₂(110)", "note": "0.8 per nm²; no bond to the surface; its class is unchecked against measurements", "r²SCAN+rVV10": -0.47, "rev-vdW-DF2": -0.28, "RPBE-D3": -0.14, "HSE06-D3": -0.32, "ωB97M-V": -0.48}, {"member": "fluorinated rutile SnO₂(110), with 4.7 terminal F and 4.7 bridging F per nm²", "note": "0.8 per nm²; no bond to the surface; its class is unchecked against measurements", "r²SCAN+rVV10": -0.25, "rev-vdW-DF2": -0.15, "RPBE-D3": -0.1, "HSE06-D3": -0.16, "ωB97M-V": -0.23}, {"member": "hydroxylated rutile SnO₂(110), with 4.7 terminal OH and 4.7 bridging OH per nm²", "note": "0.8 per nm²; no bond to the surface; its class is unchecked against measurements", "r²SCAN+rVV10": -0.27, "rev-vdW-DF2": -0.18, "RPBE-D3": -0.14, "HSE06-D3": -0.18, "ωB97M-V": -0.25}], "agreement": {"margin": 0.05, "all methods": {"on_each_member's_sign": {"agree": 3, "disagree": 0}, "on_each_pair's_order": {"agree": 0, "disagree": 0, "too_close_to_tell": 3}}, "rev-vdW-DF2 against r²SCAN+rVV10": {"on_each_member's_sign": {"agree": 3, "disagree": 0}, "on_each_pair's_order": {"agree": 2, "disagree": 0, "too_close_to_tell": 1}, "mean_difference": 0.127, "mean_absolute_difference_as_percent_of_the_mean_size": 38.4, "mean_absolute_difference_in_changes_between_members_as_percent_of_their_mean_size": 45.5}, "RPBE-D3 against r²SCAN+rVV10": {"on_each_member's_sign": {"agree": 3, "disagree": 0}, "on_each_pair's_order": {"agree": 0, "disagree": 0, "too_close_to_tell": 3}, "mean_difference": 0.203, "mean_absolute_difference_as_percent_of_the_mean_size": 61.6, "mean_absolute_difference_in_changes_between_members_as_percent_of_their_mean_size": 90.9}, "HSE06-D3 against r²SCAN+rVV10": {"on_each_member's_sign": {"agree": 3, "disagree": 0}, "on_each_pair's_order": {"agree": 2, "disagree": 0, "too_close_to_tell": 1}, "mean_difference": 0.11, "mean_absolute_difference_as_percent_of_the_mean_size": 33.3, "mean_absolute_difference_in_changes_between_members_as_percent_of_their_mean_size": 27.3}, "ωB97M-V against r²SCAN+rVV10": {"on_each_member's_sign": {"agree": 3, "disagree": 0}, "on_each_pair's_order": {"agree": 2, "disagree": 0, "too_close_to_tell": 1}, "mean_difference": 0.01, "mean_absolute_difference_as_percent_of_the_mean_size": 5.1, "mean_absolute_difference_in_changes_between_members_as_percent_of_their_mean_size": 13.6}}}]}